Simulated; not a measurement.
{"material": "Fd-3m Ge(110) on Pm-3m TlBr(110)", "family": "junctions of semiconductors and insulators", "design": {"substrate": "TlBr", "film": "Ge", "fit": 1}, "method": "One abrupt interface between two stoichiometric slabs in vacuum, at 0 K, with the film strained to the substrate. Indices are on the axes of each space group's standard setting. Each crystal was relaxed beforehand in r²SCAN+rVV10 in VASP. The learned potential PET-MAD ranked its faces and endings, and with D3 chose the arrangement, and but for magnetic metals and some other magnets set the film's thinning and inner displacements and each slab's far face, which DFT holds as they are. r²SCAN+rVV10 in our DFT code (PAW, 480 eV, dipole correction) relaxed up to 6 Å on each side of the interface, and the same atoms of each slab alone, for up to three pairs of endings. The values are those of the pair with the highest work of separation less the cost of its two cuts, which is the potential's less what the bare slabs gain in DFT. Band edges are those of the unstrained bulk crystals in HSE06, plus any spin–orbit shift, lined up by the atoms' potentials in each slab's middle, and followed to the interface along any field there. The spin–orbit shifts of TlBr are HSE06's own, on that build. They're how far the whole zone's edges move, against the mean potential, when the coupling is turned on. The spin–orbit shifts of Ge are from r²SCAN in VASP. A bare slab's levels follow its field only until a band edge reaches the Fermi level, but the dipole follows it all the way, as the joined cell's levels do.", "check_against_measurements": {"summary": "The valence offsets were compared with published measurements on 103 pairs, whatever face was measured, and the conduction offsets on 40, many of them derived from measured gaps. They were 0.91 and 0.93 eV off (root mean square). Half of the valence offsets were within 0.38 eV, but 19 missed by over 1 eV, and the worst by 3.9 eV. Sorted afterwards, those with a face that is said to be made neutral by a partly filled plane, or with a warning of a field, did no better than predicting no change, and those with a gap of over 6 eV were about 1.2 eV off. The work and the dipole are unchecked. About a fifth of the library was added after this comparison: most of its magnets, ordered alloys and semimetals, every crystal of over 24 atoms, and those with Pr, Nd or a noble gas.", "properties": {"valence offset": {"bar": "missed, with a mean error in a change of 0.92 eV, against a bar of 0.35 and 1.76 for predicting no change", "least_change_taken_as_resolved": "0.95 eV"}, "conduction offset": {"bar": "missed, with a mean error in a change of 0.70 eV, against a bar of 0.35 and 1.42 for predicting no change", "least_change_taken_as_resolved": "0.95 eV"}}}, "known_limit": "Our DFT code often warns that a k-mesh, which is shifted off Γ, lacks the crystal's symmetry. For 107 bulk crystals with that warning, the HSE06 gaps were within 0.1 eV of VASP's. Its effect on the slabs is untested.", "warnings": ["Nothing tests how far the two crystals would react in time, or whether this interface could be grown. Other faces, endings or oxygen contents can give very different values."], "caution": "Some of these results are doubtful; see the notes after them.", "substrate": {"formula": "TlBr", "space_group": "Pm-3m", "lattice_lengths_A": [3.952, 3.952, 3.952], "face": "(110)", "cells_in_the_ending": 1, "outer_planes_before_relaxing": "TlBr, TlBr at 2.8 Å", "on_the_relaxed_bare_face": "each element's outermost atom lies at a depth of 0.0 Å for Br and 0.1 Å for Tl", "hse06_gap_eV": 1.81, "r2scan_rvv10_gap_without_spin_orbit_coupling_eV": 2.19, "spin_orbit_coupling_included": true, "bare_ionisation_energy_eV": 5.89, "bare_electron_affinity_eV": 4.08}, "film": {"formula": "Ge", "space_group": "Fd-3m", "lattice_lengths_A": [5.658, 5.658, 5.658], "face": "(110)", "cells_in_the_ending": 1, "outer_planes_before_relaxing": "Ge₂, Ge₂ at 2.0 Å", "note": "The lattice lengths are the unstrained crystal's, and the bare levels the strained film's.", "hse06_gap_eV": 0.67, "r2scan_rvv10_gap_without_spin_orbit_coupling_eV": 0.44, "spin_orbit_coupling_included": true, "bare_ionisation_energy_eV": 4.7, "bare_electron_affinity_eV": 4.03}, "fit": "1 cell of Ge(110) on 1 of TlBr(110), with [1-10] along [001], in 22.1 Å² and 38 atoms; the film is strained by −1.2% and −1.2% in the plane and +0.9% along its normal", "values": {"valence_offset_eV": null, "conduction_offset_eV": null, "work_of_separation_J_per_m2": 0.57, "shortest_distance_across_A": 2.59, "interface_dipole_eV": null, "alignment": null}, "standard_errors": {}, "definitions": {"valence_offset_eV": "The film's valence edge less the substrate's.", "conduction_offset_eV": "The film's conduction edge less the substrate's.", "work_of_separation_J_per_m2": "The energy to part the interface into two relaxed slabs, with the film still strained.", "shortest_distance_across_A": "The shortest distance between an atom of the substrate and one of the film.", "interface_dipole_eV": "How far joining raises the film's levels against the substrate's, from where a common vacuum level puts them."}, "search": ["the learned potential PET-MAD, with D3's dispersion, relaxed 32 placings, and has a work of separation of 0.63 J/m² for this one", "TlBr ends, before relaxing and in one cell of its face, in TlBr, TlBr at 2.8 Å", "Ge ends, before relaxing and in one cell of its face, in Ge₂, Ge₂ at 2.0 Å", "the far face of Ge, away from the interface, is capped with hydrogen, which the count of atoms includes"], "other_endings": [], "bonding": "shortest distance across 2.59 Å (Ge–Br, the film's atom first); contacts within 1.17 times their covalent radii and 0.7 Å of both atoms' shortest: Ge–Br 4.5 per nm² at 2.59 Å, Ge–Tl 4.5 per nm² at 2.90 Å", "structure": {"cell_A": [[3.952, 0.0, 0.0], [0.0, 5.589, 0.0], [0.0, 0.0, 56.0]], "symbols": "Tl Br Tl Br Tl Br Tl Br Tl Br Tl Br Tl Br Ge Ge Ge Ge Ge Ge Ge Ge Ge Ge Ge Ge Ge Ge Ge Ge Ge Ge Ge Ge Ge Ge H H", "substrate_atoms": 14, "positions_from_the_learned_potential_A": [[3.94, 5.58, 7.4], [1.96, 2.8, 7.41], [3.95, 2.8, 10.16], [1.97, 0.0, 10.15], [0.0, 0.0, 13.03], [1.98, 2.79, 13.03], [0.0, 2.79, 15.82], [1.98, 0.0, 15.82], [0.0, 0.0, 18.62], [1.98, 2.79, 18.62], [0.0, 2.7, 21.32], [1.98, 0.1, 21.41], [0.03, 4.64, 24.2], [2.01, 2.23, 25.06], [0.05, 5.57, 47.37], [2.02, 1.37, 47.37], [2.02, 2.76, 45.37], [0.05, 4.18, 45.37], [0.04, 5.56, 43.36], [2.02, 1.38, 43.36], [2.02, 2.76, 41.34], [0.04, 4.18, 41.34], [0.04, 5.56, 39.32], [2.02, 1.38, 39.32], [2.02, 2.76, 37.3], [0.04, 4.18, 37.3], [0.04, 5.56, 35.28], [2.02, 1.38, 35.28], [2.02, 2.76, 33.27], [0.04, 4.18, 33.27], [0.04, 5.55, 31.24], [2.02, 1.39, 31.24], [2.02, 2.79, 29.24], [0.04, 4.2, 29.2], [0.05, 5.37, 27.05], [2.02, 1.19, 27.38], [0.05, 4.64, 48.59], [2.02, 2.3, 48.6]], "relaxed_positions_A": [[3.94, 5.58, 7.4], [1.96, 2.8, 7.41], [3.95, 2.8, 10.16], [1.97, 0.0, 10.15], [0.0, 0.0, 13.03], [1.98, 2.79, 13.03], [0.0, 2.79, 15.82], [1.98, 0.0, 15.82], [0.0, 0.0, 18.62], [1.98, 2.79, 18.62], [0.0, 2.7, 21.35], [1.99, 0.06, 21.36], [0.03, 4.62, 24.22], [2.01, 2.23, 25.01], [0.04, 5.59, 47.32], [2.02, 1.38, 47.32], [2.02, 2.77, 45.32], [0.04, 4.19, 45.32], [0.04, 5.57, 43.31], [2.02, 1.4, 43.3], [2.02, 2.78, 41.29], [0.04, 4.19, 41.29], [0.04, 5.57, 39.27], [2.02, 1.4, 39.27], [2.02, 2.78, 37.25], [0.04, 4.19, 37.25], [0.04, 5.57, 35.23], [2.02, 1.4, 35.23], [2.02, 2.78, 33.21], [0.04, 4.19, 33.21], [0.04, 5.57, 31.2], [2.02, 1.39, 31.2], [2.02, 2.8, 29.19], [0.04, 4.21, 29.17], [0.04, 5.39, 27.02], [2.02, 1.17, 27.38], [0.05, 4.65, 48.54], [2.02, 2.32, 48.54]], "largest_force_eV_per_A": 0.011}, "notes_on_the_results": {"warnings": ["Alone, the slab of Ge has states deep in its gap, as a face that isn't fully reconstructed does. Its bare levels, the dipole and the work may therefore be far from a real surface's, and so may the line-up where the crystals hardly bond.", "The comparison with measurements had no search of the whole zone, and took every spin–orbit shift from r²SCAN, so it doesn't test how the edges of TlBr are found here."], "why_null": "Values of valence_offset_eV, conduction_offset_eV, interface_dipole_eV and alignment that aren't known to be sound are left out."}, "run_times": ["structure search with the learned potential PET-MAD and D3 (38 atoms): 97 s on 16 vCPUs (AMD EPYC).", "r²SCAN+rVV10 potentials and edges of a bulk crystal in our DFT code, 2 runs (2 atoms): 3 to 5 s each on 16 vCPUs (AMD EPYC, Intel Xeon).", "HSE06 band edges of a bulk crystal in our DFT code, 2 runs (2 atoms): 4 to 5 s each on 16 vCPUs (AMD EPYC).", "r²SCAN+rVV10 relaxation of a slab in our DFT code, 3 runs (14 to 38 atoms): 14 to 72 s each on 16 vCPUs (AMD EPYC, Intel Xeon).", "r²SCAN+rVV10 single point of a slab in our DFT code, 3 runs (14 to 38 atoms): 10 to 32 s each on 16 vCPUs (AMD EPYC, Intel Xeon).", "HSE06 band edges of TlBr, at listed points and over the zone, in our DFT code (2 atoms): 7 s on 16 vCPUs (AMD EPYC).", "HSE06 band edges of TlBr over the zone, without and with spin–orbit coupling, each started from r²SCAN, in our DFT code (2 atoms): 58 s on 16 vCPUs (Intel Xeon).", "HSE06 band edges of Ge, at listed points and over the zone, in our DFT code (2 atoms): 8 s on 16 vCPUs (AMD EPYC)."]}